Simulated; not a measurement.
{"property": "nucleation of a metal on a surface: a small cluster, flat against heaped", "metal": "Ta", "atoms": 4, "substrate": "bare TiN(100)", "series": ["Ta clusters on bare TiN(100), by the number of atoms", "Clusters of 4 atoms on bare TiN(100), by the metal", "Clusters of 4 Ta atoms, by the substrate"], "slab": "The slab was cut from the bulk crystal, with 4 atomic layers. The lowest 2 are held at the bulk's places. Its cell has 104 atoms. ", "method": "Plane-wave PAW DFT, with a dipole correction, a 3×3 k-mesh and 0.15 eV of Gaussian smearing, from which the energies are extrapolated to none. r²SCAN+rVV10 (cutoff 510 eV) chose the structures. RPBE (510 eV) and PBEsol (510 eV) relaxed those again wherever they give a value, with no wider search. All are on r²SCAN+rVV10's lattice. In the DFT code each final energy had a search for lower electronic states with collinear spins, which doesn't try every magnetic order. There is no spin–orbit, zero-point or thermal term, and no vibrations were calculated. The free atom is in each method's lowest state, which needn't be the real atom's.", "search": "The learned potentials PET-MAD-S v1.6.0 and PET-OMat-S v1.0.0 (with D3) and a third one relaxed 450 random, grown and altered starts, and any that split or came within 4.3 Å of its periodic image was dropped. r²SCAN+rVV10 at 450 eV on a 2×2 k-mesh shifted off Γ began to relax 14 of their low structures, and went on with 5, of which 3 had the full settings. A potential also chose some of the relaxations' steps, but every structure here ends on DFT's own forces (at most 0.06 eV/Å, or 0.08 in the other relaxed methods).", "definitions": "A cluster is heaped if an atom sits on top of others, or stands over 1.2 Å above one and clearly further from the slab, so an upright one counts. Any other is called flat, and can be tilted, puckered or even three-dimensional. Either may be a saddle. One under which a bond of the slab has parted counts apart, as reacted. Reactions, alloying and defects weren't searched for. But for their difference, the energies are of the lower of flat and heaped, and a positive binding is a gain.", "known_errors": "This method missed our own marks against measurements. In r²SCAN+rVV10, dimers' binding on metals had a median error of 47% (0.09 eV; always guessing the measured median gives 34%), too strong in 6 of 14, with the right sign in 10 of 11 changes over 0.1 eV. Lone atoms' binding, nearly all on metals, had a median error of 26% (0.53 eV; always guessing the measured median gives 15%), too strong in 21 of 26, with the right sign in 48 of 62 changes over 0.1 eV. Whether the flat cluster of six is the lower gave the observed wetting in 50 of 59 pairs, and wrongly said 'wets' in 9 and 'does not wet' in 0, while guessing that metals alone are wetted gets 50. No nitride, silica or passivated face was among these. A search of twice the effort from another seed, on 25 random pairs of this sort, ended over 0.1 eV lower for 8 of 129 structures and as much higher for 1 (by at most 1.2 eV, or 11% of that one's binding against free atoms). It found 6 forms that the first hadn't, and missed 3. With a denser mesh (and a metal one layer thicker) or a wider sheet, the binding per atom of 12 clusters of four against free atoms moved by at most 0.09 eV (2%). Heaped less flat moved by at most 0.11 eV (10% of its mean size), but for one case whose new search missed the lowest heap, by 2.0 eV.", "doubts": ["Some of these results are doubtful; see the notes after them."], "energies_eV": {"heaped less flat, for the whole cluster (positive if flat is lower)": {"r²SCAN+rVV10": 2.7, "RPBE": 2.25, "PBEsol": 3.04}, "binding per atom, against lone adatoms": {"r²SCAN+rVV10": 2.19, "RPBE": 2.14, "PBEsol": 2.35}, "binding of the last atom, against a lone adatom": {"r²SCAN+rVV10": 4.0, "RPBE": 3.83, "PBEsol": 4.23}, "energy per atom over the bulk metal": {"r²SCAN+rVV10": 1.93, "RPBE": 1.91, "PBEsol": 1.85}, "binding per atom, against free atoms": {"r²SCAN+rVV10": 6.37, "RPBE": 5.57, "PBEsol": 7.08}, "binding against two clusters, of 2 and 2 atoms": {"r²SCAN+rVV10": 3.79, "RPBE": 3.51, "PBEsol": 3.81}}, "agreement_on_the_sign": {"heaped less flat, for the whole cluster (positive if flat is lower)": "all 3 methods agree", "binding per atom, against lone adatoms": "all 3 methods agree"}, "structures_in_r²SCAN+rVV10": {"surface_cell_ang": [[10.77, 0.0], [0.0, 10.77]], "flat": {"shape": "planar", "raised_atoms": 0, "distances_between_neighbours_ang": [2.56, 2.56, 2.57, 2.57, 3.03], "each_atom's_nearest_in_the_slab_ang": ["N 2.00", "N 2.10", "N 2.00", "N 2.10"], "heights_over_the_clean_slab's_highest_atom_but_H_ang": [1.91, 2.06, 1.91, 2.06], "largest_move_of_a_slab_atom_but_H_ang": 0.15, "bader_charge_e": 0.74, "atoms'_Hirshfeld_moments_muB": [0.4, 0.4, 0.4, 0.4], "moment_of_the_cell_muB": 2.5, "work_function_eV": 3.42, "binding_within_the_cluster_lifted_off_and_frozen_eV": 13.49, "binding_of_that_frozen_cluster_to_the_slab_eV": 11.99, "distance_to_its_periodic_image_ang": 6.8, "atoms_from_its_middle_ang": ["Ta 0.40 -2.03 -0.07", "Ta -1.49 -0.30 0.07", "Ta -0.40 2.03 -0.07", "Ta 1.49 0.30 0.07"], "nearest_slab_atoms_ang": ["N -0.42 2.11 -2.08", "N 0.42 -2.11 -2.08", "N 2.07 0.41 -1.94", "N -2.07 -0.41 -1.94", "Ti 0.00 0.00 -2.13", "Ti 1.72 2.57 -2.04", "Ti -1.72 -2.57 -2.04", "Ti 2.58 -1.72 -2.04", "Ti -2.58 1.72 -2.04", "Ti -0.87 4.22 -2.12", "Ti 0.87 -4.22 -2.12"]}, "heaped": {"shape": "three-dimensional", "raised_atoms": 1, "distances_between_neighbours_ang": [2.57, 2.57, 2.63, 2.63, 2.75, 2.91], "each_atom's_nearest_in_the_slab_ang": ["N 2.04", "N 2.13", "N 2.13", "Ti 4.36"], "heights_over_the_clean_slab's_highest_atom_but_H_ang": [1.96, 2.08, 2.08, 4.2], "largest_move_of_a_slab_atom_but_H_ang": 0.15, "bader_charge_e": 0.59, "atoms'_Hirshfeld_moments_muB": [0.5, 0.7, 0.7, 1.9], "moment_of_the_cell_muB": 5.2, "work_function_eV": 3.44, "binding_within_the_cluster_lifted_off_and_frozen_eV": 15.14, "binding_of_that_frozen_cluster_to_the_slab_eV": 7.64, "distance_to_its_periodic_image_ang": 7.9, "atoms_from_its_middle_ang": ["Ta 1.43 0.28 -0.62", "Ta -0.36 -1.56 -0.50", "Ta -0.92 1.30 -0.50", "Ta -0.14 -0.03 1.62"], "nearest_slab_atoms_ang": ["N 1.50 0.30 -2.65", "N -1.07 1.94 -2.53", "N -0.24 -2.21 -2.53", "Ti -0.67 -0.13 -2.70", "Ti 1.92 -1.86 -2.62", "Ti 1.06 2.45 -2.62", "Ti 3.61 0.72 -2.69", "Ti -2.37 -2.65 -2.70", "Ti -3.20 1.53 -2.69", "N -2.77 -0.56 -2.68"]}}, "lone_adatom": {"binding_against_the_free_atom_eV": {"r²SCAN+rVV10": 4.18, "RPBE": 3.42, "PBEsol": 4.73}, "in_r²SCAN+rVV10": {"each_atom's_nearest_in_the_slab_ang": ["N 1.90"], "heights_over_the_clean_slab's_highest_atom_but_H_ang": [1.8], "largest_move_of_a_slab_atom_but_H_ang": 0.11, "bader_charge_e": 0.1, "atoms'_Hirshfeld_moments_muB": [0.0], "moment_of_the_cell_muB": 0.0, "work_function_eV": 2.72}}, "free_atom's_unpaired_electrons": {"r²SCAN+rVV10": 3.0, "RPBE": 3.0, "PBEsol": 3.0}, "bulk_metal_cohesive_energy_eV": {"r²SCAN+rVV10": 8.3, "RPBE": 7.48, "PBEsol": 8.93}, "clean_slab_in_r²SCAN+rVV10": {"work_function_eV": 2.77}, "other_runs": "Those of the lone adatom, the clean slab and the other references are in this pair's record of two atoms, and each smaller cluster's in its own.", "notes_on_the_results": {"doubts": ["The program questioned the state or energy of the flat cluster in r²SCAN+rVV10 (unconfirmed_state)."]}, "run_times": ["relaxations with a learned potential, and not DFT, 5 runs (108 atoms): 1 to 21 s each on one shared H100.", "search for a cluster's structures on the learned potential PET-MAD-S v1.6.0 (108 atoms): 278 s on 8 vCPUs (AMD EPYC).", "search for a cluster's structures on the learned potential PET-OMat-S v1.0.0 (108 atoms): 352 s on 8 vCPUs (AMD EPYC).", "r²SCAN+rVV10 points of a first look at a cluster, in the DFT code, 6 runs (108 atoms): 87 to 212 s each on 8 vCPUs (AMD EPYC, Intel Xeon).", "r²SCAN+rVV10 points of a first look at a cluster (first steps chosen on PET-OMat-S v1.0.0, corrected to them), in the DFT code, 5 runs (108 atoms): 105 to 206 s each on 8 vCPUs (AMD EPYC, Intel Xeon).", "r²SCAN+rVV10 points of a first look at a cluster (first steps chosen on PET-MAD-S v1.6.0, corrected to them), in the DFT code, 3 runs (108 atoms): 107 to 136 s each on 8 vCPUs (AMD EPYC).", "r²SCAN+rVV10 points that relax a cluster (first steps chosen on PET-MAD-S v1.6.0, corrected to them), in the DFT code (108 atoms): 148 s on 8 vCPUs (AMD EPYC).", "r²SCAN+rVV10 points that relax a cluster (first steps chosen on PET-OMat-S v1.0.0, corrected to them), in the DFT code, 2 runs (108 atoms): 186 to 1,553 s each on 8 vCPUs (AMD EPYC, Intel Xeon).", "r²SCAN+rVV10 points that relax a cluster, with the search for lower states (first steps chosen on PET-MAD-S v1.6.0, corrected to them), in the DFT code, 2 runs (108 atoms): 1,673 to 3,001 s each on 32 vCPUs (AMD EPYC).", "r²SCAN+rVV10 points that relax a cluster, with the search for lower states, in the DFT code (108 atoms): 1,717 s on 32 vCPUs (AMD EPYC).", "RPBE points that relax a cluster, with the search for lower states (first steps chosen on PET-MAD-S v1.6.0, corrected to them), in the DFT code, 2 runs (108 atoms): 526 to 1,493 s each on 32 vCPUs (AMD EPYC, Intel Xeon).", "PBEsol points that relax a cluster, with the search for lower states (first steps chosen on PET-MAD-S v1.6.0, corrected to them), in the DFT code, 2 runs (108 atoms): 405 to 1,290 s each on 32 vCPUs (AMD EPYC, Intel Xeon).", "r²SCAN+rVV10 single points of a cluster lifted off its slab, with the search for lower states, in the DFT code, 2 runs (4 atoms): 283 to 530 s each on 8 vCPUs (Intel Xeon)."]}